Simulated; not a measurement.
{"material": "Pnma BiF₃(101) on R3m InSe(0001)", "family": "junctions of semiconductors and insulators", "design": {"substrate": "InSe R3m", "film": "BiF3", "fit": 1}, "method": "One abrupt interface between two stoichiometric slabs in vacuum, at 0 K, with the film strained to the substrate. Indices are on the axes of each space group's standard setting. Each crystal was relaxed beforehand in r²SCAN+rVV10 in VASP. The learned potential PET-MAD ranked its faces and endings, and with D3 chose the arrangement, and but for magnetic metals and some other magnets set the film's thinning and inner displacements and each slab's far face, which DFT holds as they are. r²SCAN+rVV10 in our DFT code (PAW, 480 eV, dipole correction) relaxed up to 6 Å on each side of the interface, and the same atoms of each slab alone, for up to three pairs of endings. The values are those of the pair with the highest work of separation less the cost of its two cuts, which is the potential's less what the bare slabs gain in DFT. Band edges are those of the unstrained bulk crystals in HSE06, plus any spin–orbit shift, lined up by the atoms' potentials in each slab's middle, and followed to the interface along any field there. The spin–orbit shifts of BiF₃ are HSE06's own, on that build. They're how far the whole zone's edges move, against the mean potential, when the coupling is turned on. The spin–orbit shifts of InSe are from r²SCAN in VASP.", "check_against_measurements": {"summary": "The valence offsets were compared with published measurements on 103 pairs, whatever face was measured, and the conduction offsets on 40, many of them derived from measured gaps. They were 0.91 and 0.93 eV off (root mean square). Half of the valence offsets were within 0.38 eV, but 19 missed by over 1 eV, and the worst by 3.9 eV. Sorted afterwards, those with a face that is said to be made neutral by a partly filled plane, or with a warning of a field, did no better than predicting no change, and those with a gap of over 6 eV were about 1.2 eV off. The work and the dipole are unchecked. About a fifth of the library was added after this comparison: most of its magnets, ordered alloys and semimetals, every crystal of over 24 atoms, and those with Pr, Nd or a noble gas.", "properties": {"valence offset": {"bar": "missed, with a mean error in a change of 0.92 eV, against a bar of 0.35 and 1.76 for predicting no change", "least_change_taken_as_resolved": "0.95 eV"}, "conduction offset": {"bar": "missed, with a mean error in a change of 0.70 eV, against a bar of 0.35 and 1.42 for predicting no change", "least_change_taken_as_resolved": "0.95 eV"}}}, "known_limit": "Our DFT code often warns that a k-mesh, which is shifted off Γ, lacks the crystal's symmetry. For 107 bulk crystals with that warning, the HSE06 gaps were within 0.1 eV of VASP's. Its effect on the slabs is untested.", "warnings": ["Nothing tests how far the two crystals would react in time, or whether this interface could be grown. Other faces, endings or oxygen contents can give very different values."], "caution": "Some of these results are doubtful; see the notes after them.", "substrate": {"formula": "InSe", "space_group": "R3m", "lattice_lengths_A": [4.022, 4.022, 25.297], "face": "(0001)", "cells_in_the_ending": 1, "outer_planes_before_relaxing": "Se, In at 1.3 Å", "on_the_relaxed_bare_face": "each element's outermost atom lies at a depth of 0.0 Å for Se and 1.3 Å for In", "hse06_gap_eV": 1.12, "r2scan_rvv10_gap_without_spin_orbit_coupling_eV": 0.8, "spin_orbit_coupling_included": true, "bare_ionisation_energy_eV": 5.68, "bare_electron_affinity_eV": 4.55}, "film": {"formula": "BiF3", "space_group": "Pnma", "lattice_lengths_A": [6.781, 7.146, 4.369], "face": "(101)", "cells_in_the_ending": 1, "outer_planes_before_relaxing": "F, F at 0.5 Å, BiF₂ at 1.2 Å, BiF₂ at 1.8 Å (the cut goes through a plane of F₂, and leaves it partly filled, with F)", "on_the_relaxed_bare_face": "each element's outermost atom lies at a depth of 0.0 Å for F and 1.3 Å for Bi", "note": "The lattice lengths are the unstrained crystal's, and the bare levels the strained film's.", "hse06_gap_eV": 5.42, "r2scan_rvv10_gap_without_spin_orbit_coupling_eV": 5.67, "spin_orbit_coupling_included": true, "bare_ionisation_energy_eV": 9.57, "bare_electron_affinity_eV": 4.15}, "fit": "1 cell of BiF₃(101) on 4 of InSe(0001), with [010] along [10-10], in 56.0 Å² and 128 atoms; the film is strained by −0.3% and −2.5% in the plane and +1.5% along its normal", "values": {"valence_offset_eV": -3.48, "conduction_offset_eV": 0.82, "work_of_separation_J_per_m2": 0.29, "shortest_distance_across_A": 2.9, "interface_dipole_eV": 0.41, "alignment": "straddling (type I), with the lower conduction edge in InSe and the higher valence edge in InSe"}, "standard_errors": {}, "definitions": {"valence_offset_eV": "The film's valence edge less the substrate's.", "conduction_offset_eV": "The film's conduction edge less the substrate's.", "work_of_separation_J_per_m2": "The energy to part the interface into two relaxed slabs, with the film still strained.", "shortest_distance_across_A": "The shortest distance between an atom of the substrate and one of the film.", "interface_dipole_eV": "How far joining raises the film's levels against the substrate's, from where a common vacuum level puts them."}, "search": ["the learned potential PET-MAD, with D3's dispersion, relaxed 32 placings, and has a work of separation of 0.28 J/m² for this one", "InSe ends, before relaxing and in one cell of its face, in Se, In at 1.3 Å", "BiF₃ ends, before relaxing and in one cell of its face, in F, F at 0.5 Å, BiF₂ at 1.2 Å, BiF₂ at 1.8 Å (the cut goes through a plane of F₂, and leaves it partly filled, with F)"], "other_endings": [], "bonding": "shortest distance across 2.90 Å (F–Se, the film's atom first); contacts within 1.17 times their covalent radii and 0.7 Å of both atoms' shortest: none", "structure": {"cell_A": [[0.0, 6.966, 0.0], [-8.044, 0.0, 0.0], [0.0, 0.0, 56.0]], "symbols": "Se In In Se Se In In Se Se In In Se Se In In Se Se In In Se Se In In Se Se In In Se Se In In Se Se In In Se Se In In Se Se In In Se Se In In Se F F F F Bi F F Bi Bi F F Bi F F F F F F F F Bi F F Bi Bi F F Bi F F F F F F F F Bi F F Bi Bi F F Bi F F F F F F F F Bi F F Bi Bi F F Bi F F F F F F F F Bi F F Bi Bi F F Bi F F F F", "substrate_atoms": 48, "positions_from_the_learned_potential_A": [[-2.01, 3.49, 6.51], [-4.02, 2.33, 7.78], [-4.02, 2.32, 10.58], [-0.0, 0.0, 11.85], [-4.02, 2.32, 14.95], [-2.01, 1.16, 16.22], [-2.01, 1.16, 19.01], [-4.02, 2.32, 20.28], [-2.01, 1.16, 23.38], [-4.02, 6.96, 24.68], [-6.05, 3.52, 27.46], [-1.99, 1.18, 28.62], [-4.02, 0.01, 6.51], [-6.03, 5.81, 7.78], [-6.03, 5.81, 10.58], [-2.01, 3.48, 11.85], [-6.03, 5.81, 14.95], [-4.02, 4.64, 16.22], [-4.02, 4.64, 19.01], [-6.03, 5.81, 20.28], [-4.02, 4.64, 23.38], [-6.03, 3.49, 24.66], [-0.0, 6.94, 27.4], [-4.03, 4.63, 28.76], [-6.03, 3.49, 6.51], [-8.04, 2.33, 7.78], [-0.0, 2.32, 10.58], [-4.02, 0.0, 11.85], [-0.0, 2.32, 14.95], [-6.03, 1.16, 16.22], [-6.03, 1.16, 19.01], [0.0, 2.32, 20.28], [-6.03, 1.16, 23.38], [-0.0, 6.96, 24.63], [-2.03, 3.54, 27.44], [-6.08, 1.17, 28.62], [-8.04, 0.01, 6.51], [-2.01, 5.81, 7.78], [-2.01, 5.81, 10.58], [-6.03, 3.48, 11.85], [-2.01, 5.81, 14.95], [-8.04, 4.64, 16.22], [0.0, 4.64, 19.01], [-2.01, 5.81, 20.28], [-0.0, 4.64, 23.38], [-2.01, 3.49, 24.65], [-4.04, 6.95, 27.49], [-0.02, 4.66, 28.73], [-7.78, 4.22, 49.49], [-3.98, 4.21, 48.94], [-5.72, 2.02, 48.69], [-5.72, 6.38, 48.68], [-1.69, 4.21, 48.17], [-2.36, 1.99, 47.92], [-2.37, 6.41, 47.92], [-6.0, 4.21, 48.03], [-4.52, 0.72, 47.35], [-0.02, 2.87, 47.25], [-0.02, 5.53, 47.24], [-0.77, 0.72, 46.67], [-4.58, 2.9, 46.47], [-4.58, 5.51, 46.46], [-6.38, 0.72, 46.07], [-2.08, 4.22, 45.95], [-2.65, 0.73, 45.45], [-6.52, 4.21, 45.13], [-0.31, 1.98, 44.76], [-0.3, 6.41, 44.76], [-4.32, 4.2, 44.55], [-4.81, 1.98, 44.0], [-4.81, 6.42, 44.01], [-0.52, 4.2, 43.99], [-6.74, 0.71, 43.51], [-2.45, 2.94, 43.51], [-2.44, 5.47, 43.5], [-3.02, 0.73, 43.01], [-6.94, 2.92, 42.77], [-6.92, 5.47, 42.78], [-0.7, 0.7, 42.23], [-4.55, 4.17, 42.09], [-5.05, 0.71, 41.71], [-0.85, 4.19, 41.56], [-2.64, 1.99, 41.02], [-2.66, 6.4, 41.03], [-6.58, 4.2, 40.78], [-7.15, 1.99, 40.3], [-7.15, 6.42, 40.28], [-2.85, 4.2, 40.28], [-1.06, 0.71, 39.78], [-4.81, 2.94, 39.78], [-4.8, 5.47, 39.77], [-5.38, 0.73, 39.28], [-1.26, 2.92, 39.04], [-1.24, 5.47, 39.05], [-3.06, 0.7, 38.5], [-6.91, 4.17, 38.37], [-7.41, 0.71, 37.98], [-3.21, 4.19, 37.83], [-5.01, 1.99, 37.29], [-5.02, 6.4, 37.3], [-0.89, 4.2, 37.05], [-1.47, 1.99, 36.57], [-1.47, 6.42, 36.55], [-5.21, 4.2, 36.55], [-3.41, 0.71, 36.08], [-7.15, 2.93, 36.04], [-7.15, 5.47, 36.05], [-7.66, 0.72, 35.54], [-3.6, 2.93, 35.27], [-3.6, 5.44, 35.32], [-5.45, 0.72, 34.9], [-1.25, 4.21, 34.57], [-1.78, 0.75, 34.17], [-5.59, 4.2, 34.0], [-7.38, 2.04, 33.58], [-7.37, 6.39, 33.59], [-3.14, 4.22, 33.38], [-3.87, 2.09, 32.75], [-3.83, 6.41, 32.94], [-7.42, 4.19, 32.69], [-5.91, 0.69, 32.13], [-1.51, 2.95, 32.1], [-1.55, 5.48, 32.09], [-2.16, 0.72, 31.92], [-6.23, 2.88, 31.37], [-6.11, 5.51, 31.43], [-7.93, 0.64, 31.18], [-4.1, 0.52, 30.64]], "relaxed_positions_A": [[-2.01, 3.49, 6.51], [-4.02, 2.33, 7.78], [-4.02, 2.32, 10.58], [0.0, 0.0, 11.85], [-4.02, 2.32, 14.95], [-2.01, 1.16, 16.22], [-2.01, 1.16, 19.01], [-4.02, 2.32, 20.28], [-2.01, 1.16, 23.38], [-4.02, 6.96, 24.67], [-6.04, 3.53, 27.45], [-1.99, 1.18, 28.61], [-4.02, 0.01, 6.51], [-6.03, 5.81, 7.78], [-6.03, 5.81, 10.58], [-2.01, 3.48, 11.85], [-6.03, 5.81, 14.95], [-4.02, 4.64, 16.22], [-4.02, 4.64, 19.01], [-6.03, 5.81, 20.28], [-4.02, 4.64, 23.38], [-6.03, 3.49, 24.65], [-0.0, 6.93, 27.39], [-4.02, 4.63, 28.76], [-6.03, 3.49, 6.51], [-8.04, 2.33, 7.78], [0.0, 2.32, 10.58], [-4.02, 0.0, 11.85], [0.0, 2.32, 14.95], [-6.03, 1.16, 16.22], [-6.03, 1.16, 19.01], [0.0, 2.32, 20.28], [-6.03, 1.16, 23.38], [-0.0, 6.96, 24.63], [-2.02, 3.55, 27.42], [-6.08, 1.17, 28.61], [-8.04, 0.01, 6.51], [-2.01, 5.81, 7.78], [-2.01, 5.81, 10.58], [-6.03, 3.48, 11.85], [-2.01, 5.81, 14.95], [-8.04, 4.64, 16.22], [0.0, 4.64, 19.01], [-2.01, 5.81, 20.28], [0.0, 4.64, 23.38], [-2.01, 3.49, 24.64], [-4.04, 6.95, 27.47], [-0.01, 4.65, 28.74], [-7.77, 4.21, 49.47], [-3.97, 4.2, 48.91], [-5.71, 2.02, 48.66], [-5.71, 6.38, 48.65], [-1.67, 4.21, 48.14], [-2.35, 1.99, 47.89], [-2.36, 6.41, 47.9], [-5.99, 4.21, 48.0], [-4.51, 0.72, 47.32], [-0.01, 2.87, 47.22], [-0.01, 5.52, 47.22], [-0.75, 0.72, 46.65], [-4.57, 2.9, 46.44], [-4.57, 5.51, 46.44], [-6.36, 0.72, 46.04], [-2.07, 4.22, 45.92], [-2.63, 0.72, 45.42], [-6.51, 4.21, 45.11], [-0.3, 1.98, 44.73], [-0.29, 6.41, 44.73], [-4.31, 4.2, 44.53], [-4.8, 1.98, 43.98], [-4.8, 6.42, 43.98], [-0.5, 4.2, 43.96], [-6.73, 0.71, 43.48], [-2.44, 2.93, 43.48], [-2.43, 5.47, 43.47], [-3.01, 0.73, 42.98], [-6.93, 2.92, 42.74], [-6.91, 5.47, 42.75], [-0.69, 0.7, 42.2], [-4.54, 4.17, 42.07], [-5.04, 0.71, 41.68], [-0.84, 4.19, 41.53], [-2.63, 1.99, 40.99], [-2.65, 6.4, 41.01], [-6.56, 4.2, 40.75], [-7.14, 1.99, 40.27], [-7.14, 6.42, 40.26], [-2.84, 4.2, 40.25], [-1.04, 0.71, 39.75], [-4.8, 2.93, 39.75], [-4.79, 5.47, 39.74], [-5.37, 0.73, 39.26], [-1.25, 2.92, 39.01], [-1.23, 5.47, 39.02], [-3.05, 0.7, 38.47], [-6.9, 4.17, 38.34], [-7.4, 0.71, 37.95], [-3.2, 4.19, 37.8], [-4.99, 1.99, 37.26], [-5.01, 6.4, 37.28], [-0.88, 4.2, 37.02], [-1.46, 1.99, 36.54], [-1.46, 6.42, 36.53], [-5.2, 4.2, 36.52], [-3.39, 0.71, 36.05], [-7.15, 2.93, 36.04], [-7.14, 5.47, 36.04], [-7.65, 0.72, 35.5], [-3.6, 2.93, 35.25], [-3.59, 5.43, 35.3], [-5.44, 0.72, 34.87], [-1.25, 4.21, 34.56], [-1.78, 0.75, 34.15], [-5.59, 4.2, 34.0], [-7.39, 2.04, 33.58], [-7.37, 6.37, 33.58], [-3.13, 4.21, 33.36], [-3.85, 2.08, 32.75], [-3.83, 6.4, 32.93], [-7.4, 4.19, 32.67], [-5.88, 0.7, 32.12], [-1.5, 2.94, 32.11], [-1.55, 5.47, 32.1], [-2.14, 0.72, 31.9], [-6.19, 2.88, 31.38], [-6.1, 5.51, 31.43], [-7.91, 0.65, 31.19], [-4.11, 0.54, 30.65]], "largest_force_eV_per_A": 0.052}, "notes_on_the_results": {"warnings": ["The slab of BiF₃ carries a field, by which its levels are put 0.13 eV lower at the interface than in its middle. The values are less sure for that.", "BiF₃'s bare levels, and so the dipole, are those of its partly filled plane, and may be far from a real surface's. So may the line-up, where the crystals hardly bond.", "The comparison with measurements had no search of the whole zone, and took every spin–orbit shift from r²SCAN, so it doesn't test how the edges of BiF₃ are found here."]}, "run_times": ["structure search with the learned potential PET-MAD and D3 (128 atoms): 550 s on 16 vCPUs (AMD EPYC).", "r²SCAN+rVV10 potentials and edges of a bulk crystal in our DFT code, 2 runs (4 to 16 atoms): 6 to 8 s each on 16 vCPUs (AMD EPYC, Intel Xeon).", "HSE06 band edges of a bulk crystal in our DFT code, 2 runs (4 to 16 atoms): 12 to 13 s each on 16 vCPUs (AMD EPYC, Intel Xeon).", "r²SCAN+rVV10 relaxation of a slab in our DFT code, 3 runs (48 to 128 atoms): 26 to 529 s each on 16 vCPUs (Intel Xeon).", "r²SCAN+rVV10 single point of a slab in our DFT code, 3 runs (48 to 128 atoms): 56 to 288 s each on 16 vCPUs (Intel Xeon).", "HSE06 band edges of InSe, at listed points and over the zone, in our DFT code (4 atoms): 20 s on 16 vCPUs (AMD EPYC).", "HSE06 band edges of BiF₃, at listed points and over the zone, in our DFT code (16 atoms): 13 s on 16 vCPUs (AMD EPYC).", "HSE06 band edges of BiF₃ over the zone, without and with spin–orbit coupling, each started from r²SCAN, in our DFT code (16 atoms): 72 s on 16 vCPUs (Intel Xeon)."]}